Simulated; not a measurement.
{"material": "P4/nmm BiOBr(001) on P4₂/mnm MgF₂(110)", "family": "junctions of semiconductors and insulators", "design": {"substrate": "MgF2", "film": "BiOBr", "fit": 1}, "method": "One abrupt interface between two stoichiometric slabs in vacuum, at 0 K, with the film strained to the substrate. Indices are on the axes of each space group's standard setting. Each crystal was relaxed beforehand in r²SCAN+rVV10 in VASP. The learned potential PET-MAD ranked its faces and endings, and with D3 chose the arrangement, and but for magnetic metals and some other magnets set the film's thinning and inner displacements and each slab's far face, which DFT holds as they are. r²SCAN+rVV10 in our DFT code (PAW, 480 eV, dipole correction) relaxed up to 6 Å on each side of the interface, and the same atoms of each slab alone, for up to three pairs of endings. The values are those of the pair with the highest work of separation less the cost of its two cuts, which is the potential's. Band edges are those of the unstrained bulk crystals in HSE06, plus any spin–orbit shift, lined up by the atoms' potentials in each slab's middle, and followed to the interface along any field there. The spin–orbit shifts of BiOBr are HSE06's own, on that build. They're how far the whole zone's edges move, against the mean potential, when the coupling is turned on.", "check_against_measurements": {"summary": "The valence offsets were compared with published measurements on 103 pairs, whatever face was measured, and the conduction offsets on 40, many of them derived from measured gaps. They were 0.91 and 0.93 eV off (root mean square). Half of the valence offsets were within 0.38 eV, but 19 missed by over 1 eV, and the worst by 3.9 eV. Sorted afterwards, those with a face that is said to be made neutral by a partly filled plane, or with a warning of a field, did no better than predicting no change, and those with a gap of over 6 eV were about 1.2 eV off. The work and the dipole are unchecked. About a fifth of the library was added after this comparison: most of its magnets, ordered alloys and semimetals, every crystal of over 24 atoms, and those with Pr, Nd or a noble gas.", "properties": {"valence offset": {"bar": "missed, with a mean error in a change of 0.92 eV, against a bar of 0.35 and 1.76 for predicting no change", "least_change_taken_as_resolved": "0.95 eV"}, "conduction offset": {"bar": "missed, with a mean error in a change of 0.70 eV, against a bar of 0.35 and 1.42 for predicting no change", "least_change_taken_as_resolved": "0.95 eV"}}}, "warnings": ["Nothing tests how far the two crystals would react in time, or whether this interface could be grown. Other faces, endings or oxygen contents can give very different values."], "caution": "Some of these results are doubtful; see the notes after them.", "substrate": {"formula": "MgF2", "space_group": "P4_2/mnm", "lattice_lengths_A": [4.586, 4.586, 3.027], "face": "(110)", "cells_in_the_ending": 1, "outer_planes_before_relaxing": "F, Mg₂F₂ at 1.3 Å, F at 2.6 Å", "on_the_relaxed_bare_face": "each element's outermost atom lies at a depth of 0.0 Å for F and 1.1 Å for Mg", "hse06_gap_eV": 9.63, "r2scan_rvv10_gap_without_spin_orbit_coupling_eV": 8.14, "spin_orbit_coupling_included": false, "bare_ionisation_energy_eV": 11.38, "bare_electron_affinity_eV": 1.75}, "film": {"formula": "BiOBr", "space_group": "P4/nmm", "lattice_lengths_A": [3.926, 3.926, 8.146], "face": "(001)", "cells_in_the_ending": 1, "outer_planes_before_relaxing": "Br, Bi at 1.5 Å, O₂ at 2.8 Å", "on_the_relaxed_bare_face": "each element's outermost atom lies at a depth of 0.0 Å for Br, 1.6 Å for Bi and 2.8 Å for O", "note": "The lattice lengths are the unstrained crystal's, and the bare levels the strained film's.", "hse06_gap_eV": 2.68, "r2scan_rvv10_gap_without_spin_orbit_coupling_eV": 2.52, "spin_orbit_coupling_included": true, "bare_ionisation_energy_eV": 7.85, "bare_electron_affinity_eV": 5.18}, "fit": "5 cells of BiOBr(001) on 4 of MgF₂(110), with [2-10] along [1-12], in 78.5 Å² and 234 atoms; the film is strained by +4.5% and −2.5% in the plane and −0.8% along its normal", "values": {"valence_offset_eV": 3.34, "conduction_offset_eV": -3.61, "work_of_separation_J_per_m2": 0.21, "shortest_distance_across_A": 2.87, "interface_dipole_eV": -0.19, "alignment": "straddling (type I), with the lower conduction edge in BiOBr and the higher valence edge in BiOBr"}, "standard_errors": {}, "definitions": {"valence_offset_eV": "The film's valence edge less the substrate's.", "conduction_offset_eV": "The film's conduction edge less the substrate's.", "work_of_separation_J_per_m2": "The energy to part the interface into two relaxed slabs, with the film still strained.", "shortest_distance_across_A": "The shortest distance between an atom of the substrate and one of the film.", "interface_dipole_eV": "How far joining raises the film's levels against the substrate's, from where a common vacuum level puts them."}, "search": ["the learned potential PET-MAD, with D3's dispersion, relaxed 32 placings, and has a work of separation of 0.23 J/m² for this one", "MgF₂ ends, before relaxing and in one cell of its face, in F, Mg₂F₂ at 1.3 Å, F at 2.6 Å", "BiOBr ends, before relaxing and in one cell of its face, in Br, Bi at 1.5 Å, O₂ at 2.8 Å"], "other_endings": [], "bonding": "shortest distance across 2.87 Å (Br–F, the film's atom first); contacts within 1.17 times their covalent radii and 0.7 Å of both atoms' shortest: none", "structure": {"cell_A": [[6.053, 6.486, 0.0], [-6.053, 6.486, 0.0], [0.0, 0.0, 56.0]], "symbols": "F Mg Mg F F F F Mg Mg F F F F Mg Mg F F F F Mg Mg F F F F Mg Mg F F F F Mg Mg F F F F Mg Mg F F F F Mg Mg F F F F Mg Mg F F F F Mg Mg F F F F Mg Mg F F F F Mg Mg F F F F Mg Mg F F F F Mg Mg F F F F Mg Mg F F F F Mg Mg F F F F Mg Mg F F F F Mg Mg F F F F Mg Mg F F F F Mg Mg F F F F Mg Mg F F F F Mg Mg F F F F Mg Mg F F F F Mg Mg F F F Br Bi O O Bi Br Br Bi O O Bi Br Br Bi O O Bi Br Br Bi O O Bi Br Br Bi O O Bi Br Br Bi O O Bi Br Br Bi O O Bi Br Br Bi O O Bi Br Br Bi O O Bi Br Br Bi O O Bi Br Br Bi O O Bi Br Br Bi O O Bi Br Br Bi O O Bi Br Br Bi O O Bi Br Br Bi O O Bi Br", "substrate_atoms": 144, "positions_from_the_learned_potential_A": [[-3.03, 6.49, 6.63], [-3.02, 9.73, 8.03], [-1.52, 6.49, 7.78], [-1.51, 8.5, 7.82], [-1.51, 10.96, 7.81], [-3.03, 6.48, 9.18], [3.03, 3.25, 9.94], [-3.03, 6.49, 11.15], [-1.51, 9.73, 11.24], [4.54, 5.2, 11.19], [-1.51, 7.77, 11.19], [-3.03, 9.73, 12.49], [-3.03, 6.49, 13.17], [-3.03, 9.73, 14.45], [-1.51, 6.49, 14.45], [-1.51, 8.45, 14.45], [-1.51, 11.01, 14.45], [-3.03, 6.49, 15.73], [-3.03, 9.73, 16.41], [-3.03, 6.49, 17.69], [-1.51, 9.73, 17.69], [4.54, 5.21, 17.69], [-1.51, 7.77, 17.69], [-3.03, 9.73, 18.97], [-3.03, 6.49, 19.66], [3.02, 3.25, 20.96], [-1.51, 6.49, 20.92], [-1.51, 8.44, 20.94], [-1.51, 11.02, 20.94], [-3.03, 6.47, 22.2], [3.02, 3.24, 22.92], [-3.03, 6.47, 24.11], [-1.51, 9.73, 24.28], [4.58, 5.25, 24.26], [-1.56, 7.73, 24.25], [3.05, 3.35, 25.45], [-0.0, 0.01, 6.63], [0.0, 3.24, 8.03], [-4.54, 6.49, 7.78], [1.52, 2.02, 7.82], [1.52, 4.47, 7.81], [-0.0, 12.97, 9.18], [-0.0, 3.25, 9.94], [0.0, 0.0, 11.15], [1.51, 3.24, 11.24], [1.51, 5.2, 11.19], [-4.54, 7.77, 11.19], [0.0, 3.24, 12.49], [0.0, 0.0, 13.17], [0.0, 3.24, 14.45], [-4.54, 6.49, 14.45], [1.51, 1.96, 14.45], [1.51, 4.52, 14.45], [0.0, 0.0, 15.73], [0.0, 3.24, 16.41], [0.0, 0.0, 17.69], [1.51, 3.24, 17.69], [1.51, 5.21, 17.69], [-4.54, 7.77, 17.69], [0.0, 3.24, 18.97], [0.0, 0.0, 19.66], [-0.0, 3.24, 20.97], [-4.54, 6.49, 20.9], [1.51, 1.96, 20.94], [1.51, 4.53, 20.95], [0.01, 0.02, 22.2], [-0.01, 3.24, 22.94], [0.0, 0.01, 24.11], [1.53, 3.26, 24.3], [1.49, 5.26, 24.3], [-4.53, 7.72, 24.31], [0.03, 3.25, 25.47], [-0.0, 6.49, 6.63], [0.0, 9.73, 8.03], [1.51, 6.49, 7.78], [1.52, 8.5, 7.82], [1.52, 10.96, 7.81], [-0.0, 6.48, 9.18], [-0.0, 9.73, 9.94], [0.0, 6.49, 11.15], [1.51, 9.73, 11.24], [-4.54, 5.2, 11.19], [1.51, 7.77, 11.19], [-0.0, 9.73, 12.49], [0.0, 6.49, 13.17], [-0.0, 9.73, 14.45], [1.51, 6.49, 14.45], [1.51, 8.45, 14.45], [1.51, 11.01, 14.45], [0.0, 6.49, 15.73], [-0.0, 9.73, 16.41], [0.0, 6.49, 17.69], [1.51, 9.73, 17.69], [-4.54, 5.21, 17.69], [1.51, 7.77, 17.69], [-0.0, 9.73, 18.97], [0.0, 6.49, 19.66], [-0.0, 9.73, 20.96], [1.51, 6.49, 20.94], [1.51, 8.44, 20.95], [1.51, 11.01, 20.93], [-0.01, 6.48, 22.24], [-0.0, 9.73, 22.91], [-0.01, 6.51, 24.19], [1.49, 9.71, 24.3], [-4.55, 5.25, 24.29], [1.52, 7.72, 24.28], [-0.03, 9.63, 25.45], [3.02, 6.49, 6.63], [-3.02, 3.24, 8.03], [4.54, 6.49, 7.78], [-1.51, 2.02, 7.82], [-1.51, 4.47, 7.81], [3.02, 6.48, 9.18], [-3.03, 3.25, 9.94], [3.03, 6.49, 11.15], [-1.51, 3.24, 11.24], [-1.51, 5.2, 11.19], [4.54, 7.77, 11.19], [3.03, 9.73, 12.49], [3.03, 6.49, 13.17], [3.03, 9.73, 14.45], [4.54, 6.49, 14.45], [-1.51, 1.96, 14.45], [-1.51, 4.52, 14.45], [3.03, 6.49, 15.73], [3.03, 9.73, 16.41], [3.03, 6.49, 17.69], [-1.51, 3.24, 17.69], [-1.51, 5.21, 17.69], [4.54, 7.77, 17.69], [3.03, 9.73, 18.97], [3.03, 6.49, 19.66], [-3.03, 3.24, 20.97], [4.53, 6.49, 20.92], [-1.52, 1.96, 20.94], [-1.51, 4.53, 20.94], [3.03, 6.48, 22.24], [-3.02, 3.26, 22.93], [3.03, 6.46, 24.21], [-1.52, 3.24, 24.34], [-1.53, 5.26, 24.36], [4.55, 7.72, 24.34], [2.98, 9.7, 25.46], [-2.77, 5.94, 49.37], [-0.35, 7.22, 47.8], [-2.17, 7.88, 46.54], [-0.96, 5.28, 46.6], [-2.77, 5.94, 45.34], [-0.35, 7.22, 43.82], [-2.77, 5.93, 41.27], [-0.35, 7.23, 39.74], [-2.17, 7.87, 38.48], [-0.96, 5.28, 38.53], [-2.77, 5.93, 37.27], [-0.35, 7.22, 35.74], [-2.77, 5.93, 33.2], [-0.34, 7.24, 31.66], [-2.14, 7.9, 30.4], [-0.92, 5.29, 30.49], [-2.8, 5.93, 29.22], [-0.37, 7.05, 27.49], [0.86, 4.64, 49.37], [3.28, 5.93, 47.8], [1.47, 6.58, 46.54], [2.68, 3.99, 46.6], [0.86, 4.64, 45.34], [3.28, 5.93, 43.82], [0.86, 4.63, 41.27], [3.28, 5.93, 39.74], [1.47, 6.58, 38.48], [2.68, 3.98, 38.53], [0.86, 4.63, 37.27], [3.28, 5.93, 35.74], [0.86, 4.63, 33.2], [3.28, 5.94, 31.66], [1.47, 6.59, 30.37], [2.7, 3.99, 30.44], [0.82, 4.64, 29.2], [3.3, 6.09, 27.46], [2.07, 8.54, 49.37], [-1.56, 3.33, 47.8], [-3.38, 3.98, 46.54], [3.89, 7.88, 46.6], [2.07, 8.53, 45.34], [-1.56, 3.33, 43.82], [2.07, 8.53, 41.27], [-1.56, 3.34, 39.74], [-3.38, 3.98, 38.48], [3.89, 7.88, 38.53], [2.07, 8.53, 37.27], [-1.56, 3.33, 35.74], [2.07, 8.53, 33.2], [-1.56, 3.35, 31.69], [-3.4, 3.99, 30.45], [3.85, 7.89, 30.48], [2.1, 8.54, 29.2], [-1.55, 3.36, 27.89], [-0.35, 0.75, 49.37], [-3.99, 8.52, 47.8], [0.25, 2.69, 46.54], [-4.59, 6.58, 46.6], [-0.35, 0.75, 45.34], [-3.98, 8.52, 43.82], [-0.35, 0.74, 41.27], [-3.98, 8.52, 39.74], [0.25, 2.69, 38.48], [-4.59, 6.58, 38.53], [-0.35, 0.74, 37.27], [-3.98, 8.52, 35.74], [-0.35, 0.74, 33.2], [-3.97, 8.55, 31.68], [0.27, 2.7, 30.45], [-4.59, 6.58, 30.51], [-0.32, 0.75, 29.22], [-4.01, 8.38, 27.74], [-1.56, 9.83, 49.37], [0.86, 11.12, 47.8], [-0.96, 11.77, 46.54], [0.25, 9.18, 46.6], [-1.56, 9.83, 45.34], [0.86, 11.12, 43.82], [-1.56, 9.82, 41.27], [0.86, 11.12, 39.74], [-0.96, 11.77, 38.48], [0.25, 9.17, 38.53], [-1.56, 9.82, 37.27], [0.86, 11.12, 35.74], [-1.56, 9.82, 33.2], [0.85, 11.12, 31.68], [-0.97, 11.76, 30.39], [0.24, 9.18, 30.43], [-1.57, 9.83, 29.2], [0.9, 11.31, 27.69]], "relaxed_positions_A": [[-3.03, 6.49, 6.63], [-3.02, 9.73, 8.03], [-1.52, 6.49, 7.78], [-1.51, 8.5, 7.82], [-1.51, 10.96, 7.81], [-3.03, 6.48, 9.18], [3.03, 3.25, 9.94], [-3.03, 6.49, 11.15], [-1.51, 9.73, 11.24], [4.54, 5.2, 11.19], [-1.51, 7.77, 11.19], [-3.03, 9.73, 12.49], [-3.03, 6.49, 13.17], [-3.03, 9.73, 14.45], [-1.51, 6.49, 14.45], [-1.51, 8.45, 14.45], [-1.51, 11.01, 14.45], [-3.03, 6.49, 15.73], [-3.03, 9.73, 16.41], [-3.03, 6.49, 17.69], [-1.51, 9.73, 17.69], [4.54, 5.21, 17.69], [-1.51, 7.77, 17.69], [-3.03, 9.73, 18.97], [-3.03, 6.49, 19.66], [3.03, 3.24, 20.96], [-1.51, 6.49, 20.92], [-1.52, 8.44, 20.94], [-1.51, 11.02, 20.94], [-3.03, 6.47, 22.2], [3.02, 3.24, 22.92], [-3.03, 6.47, 24.11], [-1.51, 9.73, 24.29], [4.58, 5.25, 24.26], [-1.55, 7.73, 24.26], [3.06, 3.36, 25.45], [-0.0, 0.01, 6.63], [0.0, 3.24, 8.03], [-4.54, 6.49, 7.78], [1.52, 2.02, 7.82], [1.52, 4.47, 7.81], [-0.0, 12.97, 9.18], [-0.0, 3.25, 9.94], [0.0, 0.0, 11.15], [1.51, 3.24, 11.24], [1.51, 5.2, 11.19], [-4.54, 7.77, 11.19], [0.0, 3.24, 12.49], [0.0, 0.0, 13.17], [0.0, 3.24, 14.45], [-4.54, 6.49, 14.45], [1.51, 1.96, 14.45], [1.51, 4.52, 14.45], [0.0, 0.0, 15.73], [0.0, 3.24, 16.41], [0.0, 0.0, 17.69], [1.51, 3.24, 17.69], [1.51, 5.21, 17.69], [-4.54, 7.77, 17.69], [0.0, 3.24, 18.97], [0.0, 0.0, 19.66], [-0.0, 3.24, 20.97], [-4.54, 6.49, 20.9], [1.51, 1.96, 20.94], [1.51, 4.53, 20.95], [0.01, 0.02, 22.2], [-0.01, 3.23, 22.94], [0.01, 0.01, 24.11], [1.53, 3.26, 24.31], [1.49, 5.26, 24.3], [-4.53, 7.72, 24.31], [0.03, 3.26, 25.47], [-0.0, 6.49, 6.63], [0.0, 9.73, 8.03], [1.51, 6.49, 7.78], [1.52, 8.5, 7.82], [1.52, 10.96, 7.81], [-0.0, 6.48, 9.18], [-0.0, 9.73, 9.94], [0.0, 6.49, 11.15], [1.51, 9.73, 11.24], [-4.54, 5.2, 11.19], [1.51, 7.77, 11.19], [0.0, 9.73, 12.49], [0.0, 6.49, 13.17], [0.0, 9.73, 14.45], [1.51, 6.49, 14.45], [1.51, 8.45, 14.45], [1.51, 11.01, 14.45], [0.0, 6.49, 15.73], [0.0, 9.73, 16.41], [0.0, 6.49, 17.69], [1.51, 9.73, 17.69], [-4.54, 5.21, 17.69], [1.51, 7.77, 17.69], [0.0, 9.73, 18.97], [0.0, 6.49, 19.66], [0.0, 9.73, 20.96], [1.51, 6.49, 20.94], [1.51, 8.44, 20.95], [1.51, 11.01, 20.94], [-0.01, 6.48, 22.24], [0.0, 9.73, 22.92], [-0.01, 6.51, 24.18], [1.49, 9.71, 24.3], [-4.55, 5.25, 24.3], [1.52, 7.71, 24.29], [-0.02, 9.64, 25.45], [3.02, 6.49, 6.63], [-3.02, 3.24, 8.03], [4.54, 6.49, 7.78], [-1.51, 2.02, 7.82], [-1.51, 4.47, 7.81], [3.02, 6.48, 9.18], [-3.03, 3.25, 9.94], [3.03, 6.49, 11.15], [-1.51, 3.24, 11.24], [-1.51, 5.2, 11.19], [4.54, 7.77, 11.19], [3.03, 9.73, 12.49], [3.03, 6.49, 13.17], [3.03, 9.73, 14.45], [4.54, 6.49, 14.45], [-1.51, 1.96, 14.45], [-1.51, 4.52, 14.45], [3.03, 6.49, 15.73], [3.03, 9.73, 16.41], [3.03, 6.49, 17.69], [-1.51, 3.24, 17.69], [-1.51, 5.21, 17.69], [4.54, 7.77, 17.69], [3.03, 9.73, 18.97], [3.03, 6.49, 19.66], [-3.03, 3.24, 20.97], [4.53, 6.49, 20.92], [-1.52, 1.96, 20.94], [-1.51, 4.53, 20.94], [3.03, 6.48, 22.24], [-3.02, 3.26, 22.93], [3.03, 6.46, 24.2], [-1.52, 3.24, 24.34], [-1.53, 5.26, 24.36], [4.55, 7.71, 24.34], [2.99, 9.7, 25.46], [-2.77, 5.95, 49.4], [-0.35, 7.23, 47.82], [-2.17, 7.88, 46.56], [-0.96, 5.29, 46.62], [-2.77, 5.94, 45.36], [-0.35, 7.23, 43.84], [-2.77, 5.94, 41.3], [-0.35, 7.23, 39.76], [-2.17, 7.88, 38.5], [-0.96, 5.29, 38.56], [-2.77, 5.94, 37.29], [-0.35, 7.23, 35.76], [-2.77, 5.94, 33.22], [-0.34, 7.24, 31.67], [-2.15, 7.9, 30.42], [-0.92, 5.29, 30.51], [-2.8, 5.94, 29.24], [-0.37, 7.07, 27.52], [0.86, 4.65, 49.4], [3.28, 5.93, 47.82], [1.47, 6.59, 46.56], [2.68, 3.99, 46.62], [0.86, 4.65, 45.36], [3.28, 5.93, 43.84], [0.86, 4.64, 41.3], [3.28, 5.94, 39.76], [1.47, 6.58, 38.5], [2.68, 3.99, 38.56], [0.86, 4.64, 37.29], [3.28, 5.93, 35.76], [0.86, 4.64, 33.22], [3.28, 5.94, 31.67], [1.47, 6.59, 30.39], [2.7, 3.99, 30.46], [0.82, 4.64, 29.22], [3.3, 6.08, 27.5], [2.07, 8.54, 49.4], [-1.56, 3.34, 47.82], [-3.38, 3.99, 46.56], [3.89, 7.89, 46.62], [2.07, 8.54, 45.36], [-1.56, 3.34, 43.84], [2.07, 8.53, 41.3], [-1.56, 3.34, 39.76], [-3.38, 3.99, 38.5], [3.89, 7.88, 38.56], [2.07, 8.53, 37.29], [-1.56, 3.34, 35.76], [2.07, 8.53, 33.22], [-1.56, 3.34, 31.7], [-3.4, 3.99, 30.46], [3.85, 7.89, 30.5], [2.11, 8.53, 29.22], [-1.55, 3.36, 27.9], [-0.35, 0.76, 49.4], [-3.99, 8.53, 47.82], [0.26, 2.69, 46.56], [-4.59, 6.59, 46.62], [-0.35, 0.75, 45.36], [-3.98, 8.53, 43.84], [-0.35, 0.75, 41.3], [-3.98, 8.53, 39.76], [0.26, 2.69, 38.5], [-4.59, 6.59, 38.56], [-0.35, 0.75, 37.29], [-3.98, 8.53, 35.76], [-0.35, 0.75, 33.22], [-3.98, 8.55, 31.7], [0.27, 2.7, 30.46], [-4.59, 6.59, 30.53], [-0.31, 0.75, 29.24], [-4.02, 8.38, 27.75], [-1.56, 9.84, 49.4], [0.86, 11.12, 47.82], [-0.96, 11.78, 46.56], [0.25, 9.18, 46.62], [-1.56, 9.83, 45.36], [0.86, 11.12, 43.84], [-1.56, 9.83, 41.3], [0.86, 11.13, 39.76], [-0.96, 11.77, 38.5], [0.25, 9.18, 38.56], [-1.56, 9.83, 37.29], [0.86, 11.12, 35.76], [-1.56, 9.83, 33.22], [0.86, 11.12, 31.7], [-0.97, 11.76, 30.41], [0.24, 9.18, 30.45], [-1.56, 9.83, 29.23], [0.9, 11.3, 27.71]], "largest_force_eV_per_A": 0.021}, "notes_on_the_results": {"warnings": ["The comparison with measurements had no search of the whole zone, and took every spin–orbit shift from r²SCAN, so it doesn't test how the edges of BiOBr are found here."]}, "run_times": ["structure search with the learned potential PET-MAD and D3 (234 atoms): 434 s on 16 vCPUs (Intel Xeon).", "r²SCAN+rVV10 potentials and edges of a bulk crystal in our DFT code, 2 runs (6 atoms): 3 to 6 s each on 16 vCPUs (AMD EPYC).", "HSE06 band edges of a bulk crystal in our DFT code, 2 runs (6 atoms): 5 to 8 s each on 16 vCPUs (AMD EPYC, Intel Xeon).", "r²SCAN+rVV10 relaxation of a slab in our DFT code, 3 runs (90 to 234 atoms): 34 to 296 s each on 16 vCPUs (AMD EPYC, Intel Xeon).", "r²SCAN+rVV10 single point of a slab in our DFT code (234 atoms): 561 s on 60 vCPUs (Intel Xeon).", "r²SCAN+rVV10 single point of a slab in our DFT code, 2 runs (90 to 144 atoms): 69 to 146 s each on 16 vCPUs (AMD EPYC).", "HSE06 band edges of MgF₂, at listed points and over the zone, in our DFT code (6 atoms): 9 s on 16 vCPUs (AMD EPYC).", "HSE06 band edges of BiOBr, at listed points and over the zone, in our DFT code (6 atoms): 13 s on 16 vCPUs (AMD EPYC).", "HSE06 band edges of BiOBr over the zone, without and with spin–orbit coupling, each started from r²SCAN, in our DFT code (6 atoms): 175 s on 16 vCPUs (Intel Xeon)."]}